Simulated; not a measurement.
{"series": "Wet etching by OH⁻, with 3 further water molecules: Si(OH)–SiH₃, with SiH₃ or GeH₃ on the centre", "what_changes": "the number of GeH₃ groups on the centre", "about": "These values are gathered from the members' own records, and the series may have further members that aren't given here. A pair of members is compared in the methods that have both. The methods disagree on it if two put it in opposite orders, each by more than any stated margin, and it's otherwise too close to tell if one is within that margin. Signs are counted likewise. A percentage is null where the mean size is within the margin. Agreement between methods doesn't show that they're right.", "quantities": [{"quantity": "the free-energy barrier at 25 °C, in kJ/mol, as the largest rise from the separate reactants, their complex or an intermediate", "methods_and_checks": ["Each cluster is a free molecule, whose name gives the bond that breaks after a dash, or as atoms 1 and 2 of its SMILES, and one step's rate isn't a film's etch rate. The functionals' values are def2-TZVPD single points by PySCF 2.15.1, in SMD water unless another continuum is named, on B3LYP-D4's structures, which a learned potential proposed, and with B3LYP-D4's vibrations. Any CCSD(T) is Psi4 1.11's DLPNO, with MP2's correction to the basis limit and ωB97M-V's solvation. The separate reactants are the cluster alone, and the etchant with its waters, each at 1 mol/L but for water, which is pure. Every method's barrier is along the path whose top is the lowest found by ωB97M-V, though it may start from a minimum beside that path, and every method's highest free energy is on that same path, which needn't be the lowest by the other methods. These calculations missed their check against measurements. ωB97M-V's barriers are 13 kJ/mol (17%) off on average for molecules in water, and order 49 of 53 clearly different pairs rightly, but its differences are about as far off as the measured ones are large. Against films' etch rates it's 27 kJ/mol (30%) off for Si, Ge and their compounds, and 44 (54%) too low for metals' oxides. It orders only 24 of 35 clear pairs of films rightly, and wrongly makes nitride faster than silica in dilute HF, and Ge slower than Si in H₂O₂.", "Water's own path also runs in such a bath, so a barrier above water's doesn't mean that this etchant slows the step."], "members": [{"member": "Si(SiH₃)₂(OH)–SiH₃", "note": "Associative.", "ωB97M-V": 49.0, "PBE0-D3(BJ)": 56.6, "r²SCAN-D4": 54.0, "LC-ωPBE-D3(BJ)": 59.7, "CCSD(T)": 61.8, "ωB97M-V in C-PCM": 52.5}, {"member": "Si(GeH₃)₂(OH)–SiH₃", "note": "Associative.", "ωB97M-V": 56.4, "PBE0-D3(BJ)": 63.6, "r²SCAN-D4": 57.2, "LC-ωPBE-D3(BJ)": 62.3, "ωB97M-V in C-PCM": 47.5}], "agreement": {"margin": 4.0, "all methods": {"on_each_member's_sign": {"agree": 2, "disagree": 0}, "on_each_pair's_order": {"agree": 0, "disagree": 1}}, "PBE0-D3(BJ) against ωB97M-V": {"on_each_member's_sign": {"agree": 2, "disagree": 0}, "on_each_pair's_order": {"agree": 1, "disagree": 0}, "mean_difference": 7.4, "mean_absolute_difference_as_percent_of_the_mean_size": 14.0, "mean_absolute_difference_in_changes_between_members_as_percent_of_their_mean_size": 5.4}, "r²SCAN-D4 against ωB97M-V": {"on_each_member's_sign": {"agree": 2, "disagree": 0}, "on_each_pair's_order": {"agree": 0, "disagree": 0, "too_close_to_tell": 1}, "mean_difference": 2.9, "mean_absolute_difference_as_percent_of_the_mean_size": 5.5, "mean_absolute_difference_in_changes_between_members_as_percent_of_their_mean_size": 56.8}, "LC-ωPBE-D3(BJ) against ωB97M-V": {"on_each_member's_sign": {"agree": 2, "disagree": 0}, "on_each_pair's_order": {"agree": 0, "disagree": 0, "too_close_to_tell": 1}, "mean_difference": 8.3, "mean_absolute_difference_as_percent_of_the_mean_size": 15.7, "mean_absolute_difference_in_changes_between_members_as_percent_of_their_mean_size": 64.9}, "ωB97M-V in C-PCM against ωB97M-V": {"on_each_member's_sign": {"agree": 2, "disagree": 0}, "on_each_pair's_order": {"agree": 0, "disagree": 1}, "mean_difference": -2.7, "mean_absolute_difference_as_percent_of_the_mean_size": 11.8, "mean_absolute_difference_in_changes_between_members_as_percent_of_their_mean_size": 167.6}}}, {"quantity": "the path's highest free energy above the separate reactants at 25 °C, in kJ/mol", "methods_and_checks": ["Each cluster is a free molecule, whose name gives the bond that breaks after a dash, or as atoms 1 and 2 of its SMILES, and one step's rate isn't a film's etch rate. The functionals' values are def2-TZVPD single points by PySCF 2.15.1, in SMD water unless another continuum is named, on B3LYP-D4's structures, which a learned potential proposed, and with B3LYP-D4's vibrations. Any CCSD(T) is Psi4 1.11's DLPNO, with MP2's correction to the basis limit and ωB97M-V's solvation. The separate reactants are the cluster alone, and the etchant with its waters, each at 1 mol/L but for water, which is pure. Every method's barrier is along the path whose top is the lowest found by ωB97M-V, though it may start from a minimum beside that path, and every method's highest free energy is on that same path, which needn't be the lowest by the other methods. These calculations missed their check against measurements. ωB97M-V's barriers are 13 kJ/mol (17%) off on average for molecules in water, and order 49 of 53 clearly different pairs rightly, but its differences are about as far off as the measured ones are large. Against films' etch rates it's 27 kJ/mol (30%) off for Si, Ge and their compounds, and 44 (54%) too low for metals' oxides. It orders only 24 of 35 clear pairs of films rightly, and wrongly makes nitride faster than silica in dilute HF, and Ge slower than Si in H₂O₂.", "Water's own path also runs in such a bath, so a barrier above water's doesn't mean that this etchant slows the step."], "members": [{"member": "Si(SiH₃)₂(OH)–SiH₃", "ωB97M-V": 33.7, "PBE0-D3(BJ)": 39.4, "r²SCAN-D4": 33.0, "LC-ωPBE-D3(BJ)": 48.6, "CCSD(T)": 42.9, "ωB97M-V in C-PCM": 32.9}, {"member": "Si(GeH₃)₂(OH)–SiH₃", "ωB97M-V": 41.7, "PBE0-D3(BJ)": 46.7, "r²SCAN-D4": 37.2, "LC-ωPBE-D3(BJ)": 51.4, "ωB97M-V in C-PCM": 30.7}], "agreement": {"margin": 4.0, "all methods": {"on_each_member's_sign": {"agree": 2, "disagree": 0}, "on_each_pair's_order": {"agree": 0, "disagree": 0, "too_close_to_tell": 1}}, "PBE0-D3(BJ) against ωB97M-V": {"on_each_member's_sign": {"agree": 2, "disagree": 0}, "on_each_pair's_order": {"agree": 1, "disagree": 0}, "mean_difference": 5.35, "mean_absolute_difference_as_percent_of_the_mean_size": 14.2, "mean_absolute_difference_in_changes_between_members_as_percent_of_their_mean_size": 8.7}, "r²SCAN-D4 against ωB97M-V": {"on_each_member's_sign": {"agree": 2, "disagree": 0}, "on_each_pair's_order": {"agree": 1, "disagree": 0}, "mean_difference": -2.6, "mean_absolute_difference_as_percent_of_the_mean_size": 6.9, "mean_absolute_difference_in_changes_between_members_as_percent_of_their_mean_size": 47.5}, "LC-ωPBE-D3(BJ) against ωB97M-V": {"on_each_member's_sign": {"agree": 2, "disagree": 0}, "on_each_pair's_order": {"agree": 0, "disagree": 0, "too_close_to_tell": 1}, "mean_difference": 12.3, "mean_absolute_difference_as_percent_of_the_mean_size": 32.6, "mean_absolute_difference_in_changes_between_members_as_percent_of_their_mean_size": 65.0}, "ωB97M-V in C-PCM against ωB97M-V": {"on_each_member's_sign": {"agree": 2, "disagree": 0}, "on_each_pair's_order": {"agree": 0, "disagree": 0, "too_close_to_tell": 1}, "mean_difference": -5.9, "mean_absolute_difference_as_percent_of_the_mean_size": 15.6, "mean_absolute_difference_in_changes_between_members_as_percent_of_their_mean_size": 127.5}}}]}